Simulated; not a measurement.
{"material": "P6₃mc BeO(11-20) on I-42d SiO₂(101)", "family": "junctions of semiconductors and insulators", "design": {"substrate": "SiO2 I-42d", "film": "BeO", "fit": 1}, "method": "One abrupt interface between two stoichiometric slabs in vacuum, at 0 K, with the film strained to the substrate. Indices are on the axes of each space group's standard setting. Each crystal was relaxed beforehand in r²SCAN+rVV10 in VASP. The learned potential PET-MAD ranked its faces and endings, and with D3 chose the arrangement, and but for magnetic metals and some other magnets set the film's thinning and inner displacements and each slab's far face, which DFT holds as they are. r²SCAN+rVV10 in our DFT code (PAW, 480 eV, dipole correction) relaxed up to 6 Å on each side of the interface, and the same atoms of each slab alone, for up to three pairs of endings. The values are those of the pair with the highest work of separation less the cost of its two cuts, which is the potential's less what the bare slabs gain in DFT. That pair's bare substrate is then looked up in a table, made once beforehand, of the slabs that this library's calculations relaxed for the same cut of that face. The lowest in the same cell and on the same k-mesh is taken, unless one on another mesh, or in a smaller cell that tiles this one, is clearly lower. Any with more paired anions is passed over. The table's slab is run as it stands, in this cell and on this k-mesh, and here it's 0.65 J/m² lower than the search's own. So the work of separation, the substrate's bare levels and the dipole are that slab's. The bare film is the search's own, and may not be its lowest. The field that carries the joined cell's band edges to the interface is still fitted with the search's own slab. Band edges are those of the unstrained bulk crystals in HSE06, plus any spin–orbit shift, lined up by the atoms' potentials in each slab's middle, and followed to the interface along any field there.", "check_against_measurements": {"summary": "The valence offsets were compared with published measurements on 103 pairs, whatever face was measured, and the conduction offsets on 40, many of them derived from measured gaps. They were 0.91 and 0.93 eV off (root mean square). Half of the valence offsets were within 0.38 eV, but 19 missed by over 1 eV, and the worst by 3.9 eV. Sorted afterwards, those with a face that is said to be made neutral by a partly filled plane, or with a warning of a field, did no better than predicting no change, and those with a gap of over 6 eV were about 1.2 eV off. The work and the dipole are unchecked. About a fifth of the library was added after this comparison: most of its magnets, ordered alloys and semimetals, every crystal of over 24 atoms, and those with Pr, Nd or a noble gas.", "properties": {"valence offset": {"bar": "missed, with a mean error in a change of 0.92 eV, against a bar of 0.35 and 1.76 for predicting no change", "least_change_taken_as_resolved": "0.95 eV"}, "conduction offset": {"bar": "missed, with a mean error in a change of 0.70 eV, against a bar of 0.35 and 1.42 for predicting no change", "least_change_taken_as_resolved": "0.95 eV"}}}, "known_limit": "Our DFT code often warns that a k-mesh, which is shifted off Γ, lacks the crystal's symmetry. For 107 bulk crystals with that warning, the HSE06 gaps were within 0.1 eV of VASP's. Its effect on the slabs is untested.", "warnings": ["Nothing tests how far the two crystals would react in time, or whether this interface could be grown. Other faces, endings or oxygen contents can give very different values."], "caution": "Some of these results are doubtful; see the notes after them.", "substrate": {"formula": "SiO2", "space_group": "I-42d", "lattice_lengths_A": [4.886, 4.886, 7.298], "face": "(101)", "cells_in_the_ending": 2, "outer_planes_before_relaxing": "O, O at 0.4 Å, Si₂O at 0.9 Å, O₂ at 2.5 Å", "on_the_relaxed_bare_face": "each element's outermost atom lies at a depth of 0.0 Å for O and 1.2 Å for Si", "hse06_gap_eV": 7.83, "r2scan_rvv10_gap_without_spin_orbit_coupling_eV": 6.53, "spin_orbit_coupling_included": false, "bare_ionisation_energy_eV": 9.6, "bare_electron_affinity_eV": 1.77}, "film": {"formula": "BeO", "space_group": "P6_3mc", "lattice_lengths_A": [2.689, 2.689, 4.366], "face": "(11-20)", "cells_in_the_ending": 1, "outer_planes_before_relaxing": "Be₂O₂, Be₂O₂ at 1.3 Å, Be₂O₂ at 2.7 Å", "on_the_relaxed_bare_face": "each element's outermost atom lies at a depth of 0.0 Å for O and 0.2 Å for Be", "note": "The lattice lengths are the unstrained crystal's, and the bare levels the strained film's.", "hse06_gap_eV": 9.59, "r2scan_rvv10_gap_without_spin_orbit_coupling_eV": 8.51, "spin_orbit_coupling_included": false, "bare_ionisation_energy_eV": 8.64, "bare_electron_affinity_eV": -0.95}, "fit": "2 cells of BeO(11-20) on 2 of SiO₂(101), with [1-100] along [010], in 42.9 Å² and 156 atoms; the film is strained by +4.9% and +0.6% in the plane and −1.0% along its normal", "values": {"valence_offset_eV": 0.03, "conduction_offset_eV": 1.8, "work_of_separation_J_per_m2": 1.22, "shortest_distance_across_A": 1.52, "interface_dipole_eV": -0.93, "alignment": "between types I and II, as the two valence edges are nearly level"}, "standard_errors": {}, "definitions": {"valence_offset_eV": "The film's valence edge less the substrate's.", "conduction_offset_eV": "The film's conduction edge less the substrate's.", "work_of_separation_J_per_m2": "The energy to part the interface into two relaxed slabs, with the film still strained.", "shortest_distance_across_A": "The shortest distance between an atom of the substrate and one of the film.", "interface_dipole_eV": "How far joining raises the film's levels against the substrate's, from where a common vacuum level puts them."}, "search": ["the learned potential PET-MAD, with D3's dispersion, relaxed 32 placings of 2 pairs of endings, and has a work of separation of 1.80 J/m² for this one, against its own bare slabs", "SiO₂(101) is made neutral by a partly filled outer plane, and ends, before relaxing and in 2 cells of its face, in O, O at 0.4 Å, Si₂O at 0.9 Å, O₂ at 2.5 Å", "BeO ends, before relaxing and in one cell of its face, in Be₂O₂, Be₂O₂ at 1.3 Å, Be₂O₂ at 2.7 Å"], "other_endings": ["with SiO₂ ending in O, Si₂O₂ at 1.6 Å, O₂ at 2.0 Å, Si₂O₂ at 2.5 Å, the search's own cells rank 0.26 J/m² behind in the same DFT, and that pair was taken no further"], "bonding": "shortest distance across 1.52 Å (Be–O, the film's atom first); contacts within 1.17 times their covalent radii and 0.7 Å of both atoms' shortest: Be–O 7.0 per nm² at 1.52–1.70 Å, O–Si 4.7 per nm² at 1.71 Å, Be–Si 2.3 per nm² at 2.40 Å", "structure": {"cell_A": [[4.886, 0.0, 0.0], [0.0, 8.782, 0.0], [0.0, 0.0, 50.4]], "symbols": "O O O Si Si O O Si Si O O O O O O Si Si O O Si Si O O O O O O Si Si O O Si Si O O O O O O Si Si O O Si Si O O O O O O Si Si O O Si Si O O O Be Be O O Be Be O O Be Be O O Be Be O O Be Be O O Be Be O O Be Be O O Be Be O O Be Be O O Be Be O O Be Be O O Be Be O O Be Be O O Be Be O O Be Be O O Be Be O O Be Be O O Be Be O O Be Be O O Be Be O O Be Be O O Be Be O O Be Be O O Be Be O O", "substrate_atoms": 60, "positions_from_the_learned_potential_A": [[3.47, 1.87, 7.27], [1.54, 0.35, 8.57], [3.87, 0.23, 9.44], [2.91, 1.3, 8.56], [0.5, 8.67, 9.64], [2.58, 2.36, 9.82], [0.56, 7.13, 10.16], [4.73, 6.51, 11.49], [2.22, 2.09, 11.33], [3.5, 5.45, 11.33], [0.92, 0.89, 11.25], [1.78, 3.45, 12.05], [4.14, 7.81, 12.27], [1.04, 5.88, 12.34], [3.39, 1.5, 12.28], [2.35, 4.95, 12.37], [4.64, 0.53, 12.46], [2.97, 5.1, 13.85], [0.53, 0.71, 13.85], [0.0, 0.63, 15.37], [2.44, 5.02, 15.37], [3.66, 8.36, 15.44], [1.22, 3.97, 15.44], [1.92, 6.46, 15.88], [4.36, 2.07, 15.88], [1.22, 0.16, 16.32], [3.66, 4.56, 16.32], [2.44, 7.9, 16.39], [4.89, 3.5, 16.39], [2.97, 7.82, 17.91], [0.53, 3.43, 17.91], [0.0, 3.35, 19.43], [2.44, 7.74, 19.43], [3.66, 2.3, 19.5], [1.22, 6.69, 19.5], [1.92, 0.39, 19.94], [4.36, 4.78, 19.94], [1.22, 2.88, 20.38], [3.66, 7.27, 20.38], [2.44, 1.83, 20.45], [4.89, 6.22, 20.45], [2.97, 1.75, 21.97], [0.53, 6.14, 21.97], [0.54, 6.67, 23.49], [2.8, 2.27, 23.49], [4.46, 5.84, 24.52], [1.25, 1.98, 23.82], [3.06, 3.86, 23.62], [0.22, 8.25, 23.5], [2.07, 6.42, 23.94], [3.78, 1.45, 24.51], [2.95, 5.2, 24.53], [0.36, 0.79, 24.42], [2.13, 4.76, 25.88], [1.21, 0.3, 25.74], [0.77, 8.46, 27.15], [1.14, 5.17, 27.08], [4.54, 4.7, 27.24], [4.16, 0.07, 27.32], [1.25, 6.84, 27.26], [0.87, 0.77, 42.96], [4.51, 2.97, 42.96], [1.0, 2.28, 43.13], [4.39, 4.48, 43.13], [3.49, 0.66, 41.92], [1.9, 2.86, 41.92], [3.49, 2.32, 41.9], [1.9, 4.52, 41.9], [1.06, 0.67, 40.52], [4.32, 2.86, 40.52], [1.05, 2.33, 40.53], [4.34, 4.52, 40.53], [3.51, 0.67, 39.22], [1.88, 2.86, 39.22], [3.49, 2.33, 39.22], [1.9, 4.52, 39.21], [1.07, 0.67, 37.88], [4.33, 2.86, 37.88], [1.05, 2.33, 37.88], [4.34, 4.52, 37.88], [3.51, 0.67, 36.55], [1.88, 2.86, 36.55], [3.49, 2.33, 36.55], [1.9, 4.52, 36.55], [1.07, 0.67, 35.22], [4.33, 2.86, 35.22], [1.05, 2.33, 35.22], [4.34, 4.52, 35.22], [3.51, 0.67, 33.89], [1.88, 2.86, 33.89], [3.49, 2.33, 33.89], [1.9, 4.52, 33.89], [1.05, 0.66, 32.57], [4.31, 2.86, 32.57], [1.04, 2.32, 32.56], [4.34, 4.52, 32.56], [3.5, 0.67, 31.24], [1.88, 2.85, 31.26], [3.48, 2.33, 31.26], [1.9, 4.5, 31.22], [0.98, 0.67, 29.9], [4.29, 2.84, 29.86], [1.02, 2.33, 29.86], [4.36, 4.49, 29.91], [3.48, 0.7, 28.53], [2.05, 2.94, 28.83], [3.38, 2.27, 28.68], [1.92, 4.53, 28.48], [0.87, 5.16, 42.96], [4.51, 7.36, 42.96], [1.0, 6.67, 43.13], [4.39, 0.09, 43.13], [3.49, 5.05, 41.92], [1.9, 7.25, 41.92], [3.49, 6.72, 41.9], [1.9, 0.13, 41.9], [1.06, 5.06, 40.52], [4.32, 7.26, 40.52], [1.05, 6.72, 40.53], [4.34, 0.13, 40.53], [3.51, 5.06, 39.22], [1.88, 7.25, 39.22], [3.49, 6.72, 39.22], [1.9, 0.13, 39.21], [1.07, 5.06, 37.88], [4.33, 7.25, 37.88], [1.05, 6.72, 37.88], [4.34, 0.13, 37.88], [3.51, 5.06, 36.55], [1.88, 7.25, 36.55], [3.49, 6.72, 36.55], [1.9, 0.13, 36.55], [1.07, 5.06, 35.22], [4.33, 7.25, 35.22], [1.05, 6.72, 35.22], [4.34, 0.13, 35.22], [3.51, 5.06, 33.89], [1.88, 7.25, 33.89], [3.49, 6.72, 33.89], [1.9, 0.13, 33.89], [1.06, 5.06, 32.58], [4.31, 7.26, 32.58], [1.04, 6.72, 32.59], [4.34, 0.13, 32.57], [3.51, 5.07, 31.22], [1.88, 7.25, 31.27], [3.49, 6.73, 31.3], [1.88, 0.14, 31.21], [1.03, 5.06, 29.96], [4.3, 7.25, 29.93], [1.05, 6.69, 29.95], [4.31, 0.13, 29.93], [3.69, 5.13, 28.5], [2.04, 7.18, 28.74], [3.46, 6.65, 28.77], [1.74, 0.06, 28.49]], "relaxed_positions_A": [[3.47, 1.87, 7.27], [1.54, 0.35, 8.57], [3.87, 0.23, 9.44], [2.91, 1.3, 8.56], [0.5, 8.67, 9.64], [2.58, 2.36, 9.82], [0.56, 7.13, 10.16], [4.73, 6.51, 11.49], [2.22, 2.09, 11.33], [3.5, 5.45, 11.33], [0.92, 0.89, 11.25], [1.78, 3.45, 12.05], [4.14, 7.81, 12.27], [1.04, 5.88, 12.34], [3.39, 1.5, 12.28], [2.35, 4.95, 12.37], [4.64, 0.53, 12.46], [2.97, 5.1, 13.85], [0.53, 0.71, 13.85], [0.0, 0.63, 15.37], [2.44, 5.02, 15.37], [3.66, 8.36, 15.44], [1.22, 3.97, 15.44], [1.92, 6.46, 15.88], [4.36, 2.07, 15.88], [1.22, 0.16, 16.32], [3.66, 4.56, 16.32], [2.44, 7.9, 16.39], [4.89, 3.5, 16.39], [2.97, 7.82, 17.91], [0.53, 3.43, 17.91], [0.0, 3.35, 19.43], [2.44, 7.74, 19.43], [3.66, 2.3, 19.5], [1.22, 6.69, 19.5], [1.92, 0.39, 19.94], [4.36, 4.78, 19.94], [1.22, 2.88, 20.38], [3.66, 7.27, 20.38], [2.44, 1.83, 20.45], [4.89, 6.22, 20.45], [2.97, 1.75, 21.97], [0.53, 6.14, 21.97], [0.55, 6.67, 23.49], [2.8, 2.27, 23.49], [4.46, 5.85, 24.52], [1.25, 1.99, 23.83], [3.05, 3.87, 23.6], [0.23, 8.25, 23.49], [2.07, 6.41, 23.94], [3.76, 1.44, 24.5], [2.96, 5.2, 24.53], [0.36, 0.79, 24.42], [2.15, 4.75, 25.88], [1.21, 0.3, 25.73], [0.78, 8.46, 27.14], [1.16, 5.17, 27.08], [4.56, 4.71, 27.23], [4.17, 0.06, 27.34], [1.27, 6.84, 27.26], [0.87, 0.77, 42.97], [4.52, 2.97, 42.97], [1.0, 2.28, 43.15], [4.39, 4.48, 43.15], [3.49, 0.66, 41.94], [1.9, 2.86, 41.94], [3.49, 2.32, 41.91], [1.9, 4.52, 41.91], [1.06, 0.67, 40.53], [4.33, 2.86, 40.53], [1.05, 2.33, 40.55], [4.34, 4.52, 40.55], [3.51, 0.67, 39.23], [1.88, 2.86, 39.23], [3.49, 2.33, 39.23], [1.9, 4.52, 39.23], [1.07, 0.67, 37.9], [4.33, 2.86, 37.9], [1.05, 2.33, 37.9], [4.34, 4.52, 37.9], [3.51, 0.67, 36.57], [1.88, 2.86, 36.57], [3.49, 2.33, 36.57], [1.9, 4.52, 36.57], [1.07, 0.67, 35.24], [4.33, 2.86, 35.24], [1.05, 2.33, 35.24], [4.34, 4.52, 35.24], [3.51, 0.67, 33.91], [1.88, 2.86, 33.91], [3.49, 2.33, 33.91], [1.9, 4.52, 33.91], [1.06, 0.66, 32.57], [4.32, 2.86, 32.58], [1.05, 2.32, 32.57], [4.35, 4.52, 32.58], [3.5, 0.67, 31.24], [1.89, 2.85, 31.27], [3.48, 2.33, 31.27], [1.91, 4.51, 31.22], [0.99, 0.67, 29.9], [4.3, 2.85, 29.86], [1.03, 2.33, 29.86], [4.37, 4.5, 29.91], [3.5, 0.72, 28.54], [2.05, 2.95, 28.81], [3.38, 2.28, 28.69], [1.93, 4.54, 28.48], [0.87, 5.16, 42.97], [4.52, 7.36, 42.97], [1.0, 6.67, 43.15], [4.39, 0.08, 43.15], [3.49, 5.05, 41.94], [1.9, 7.25, 41.94], [3.49, 6.71, 41.91], [1.9, 0.13, 41.91], [1.06, 5.06, 40.53], [4.33, 7.25, 40.53], [1.05, 6.72, 40.55], [4.34, 0.13, 40.55], [3.51, 5.06, 39.23], [1.88, 7.25, 39.23], [3.49, 6.72, 39.23], [1.9, 0.13, 39.23], [1.07, 5.06, 37.9], [4.33, 7.25, 37.9], [1.05, 6.72, 37.9], [4.34, 0.13, 37.9], [3.51, 5.06, 36.57], [1.88, 7.25, 36.57], [3.49, 6.72, 36.57], [1.9, 0.13, 36.57], [1.07, 5.06, 35.24], [4.33, 7.25, 35.24], [1.05, 6.72, 35.24], [4.34, 0.13, 35.24], [3.51, 5.06, 33.91], [1.88, 7.25, 33.91], [3.49, 6.72, 33.91], [1.9, 0.13, 33.91], [1.06, 5.06, 32.58], [4.32, 7.25, 32.59], [1.05, 6.72, 32.59], [4.34, 0.13, 32.58], [3.52, 5.06, 31.23], [1.89, 7.25, 31.27], [3.49, 6.72, 31.3], [1.88, 0.14, 31.21], [1.04, 5.07, 29.96], [4.31, 7.25, 29.93], [1.05, 6.7, 29.95], [4.31, 0.14, 29.94], [3.72, 5.13, 28.5], [2.04, 7.18, 28.73], [3.46, 6.64, 28.77], [1.75, 0.07, 28.49]], "largest_force_eV_per_A": 0.04}, "notes_on_the_results": {"warnings": ["Alone, the slab of SiO₂ has states deep in its gap, as a face that isn't fully reconstructed does. Its bare levels, the dipole and the work may therefore be far from a real surface's, and so may the line-up where the crystals hardly bond.", "The joined cell has rearranged, moving an atom of O in SiO₂ by 2.1 Å, and another search could end elsewhere.", "Alone, the slab of SiO₂ has rearranged, moving an atom of O by 3.2 Å. Its bare levels are that slab's, and the work is measured against it.", "The method joins the film to the table's slab again only where under 0.5 J/m² of work is left, so this joined cell is the search's own, and may not be the lowest. A lower one would have a higher work, and could have another line-up and dipole.", "The comparison with measurements had each search's own bare slabs and joined cell, so it doesn't test a work that is found this way."]}, "run_times": ["structure search with the learned potential PET-MAD and D3 (156 atoms): 362 s on 16 vCPUs (Intel Xeon).", "r²SCAN+rVV10 potentials and edges of a bulk crystal in our DFT code, 2 runs (4 to 6 atoms): 3 to 6 s each on 16 vCPUs (AMD EPYC).", "HSE06 band edges of a bulk crystal in our DFT code, 2 runs (4 to 6 atoms): 4 to 8 s each on 16 vCPUs (AMD EPYC).", "r²SCAN+rVV10 relaxation of a slab in our DFT code, 5 runs (60 to 156 atoms): 38 to 189 s each on 16 vCPUs (AMD EPYC).", "r²SCAN+rVV10 single point of a slab in our DFT code, 5 runs (60 to 156 atoms): 30 to 117 s each on 16 vCPUs (AMD EPYC, Intel Xeon).", "r²SCAN+rVV10 single point of the table's slab in our DFT code (60 atoms): 26 s on 16 vCPUs (AMD EPYC).", "HSE06 band edges of SiO₂, at listed points and over the zone, in our DFT code (6 atoms): 9 s on 16 vCPUs (AMD EPYC).", "HSE06 band edges of BeO, at listed points and over the zone, in our DFT code (4 atoms): 6 s on 16 vCPUs (AMD EPYC)."]}